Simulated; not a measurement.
{"property": "local vibrational modes of a defect", "host": "bixbyite Y₂O₃", "formula": "Y2O3", "defect": "Hf on a site of Y paired with Si on a site of Y", "symbol": "Hf_Y–Si_Y", "charge": "-2", "space_group_of_the_host": "Ia-3", "series": ["Local modes of Si on a site of Y paired with another defect, in bixbyite Y₂O₃", "Local modes of Hf_Y–Si_Y in bixbyite Y₂O₃, by charge", "Local modes of Hf_Y–Si_Y(-2) across hosts"], "method": "Every value is calculated by DFT, and not measured, in the plane-wave PAW program VASP 6.6.1, and is in the meta-GGA r²SCAN unless it's under another method's name. The cell has 80 sites, on the lattice of r²SCAN in our DFT code, with one mean-value k-point, a cutoff of 500 eV and the PAW files Hf_sv_GW, O_GW_new, Si and Y_sv. Its charge has a uniform background, and its forces no correction for that. Each run began with a rough one in PBEsol, from neutral atoms, whose mismatch in charge can set off a BRMIX warning there. The form and spin that it starts from were the lowest at this charge in HSE06, in a search of many sites, shapes and spins in our DFT code, on an earlier build, in which this charge is stable for some Fermi levels. That leaves out states whose carrier spreads into the host's bands. Such a search misses a lower form in about 4% of cases. r²SCAN relaxed that start, and moved the light atom (Si#1) by ±0.02 Å along three axes. The other force constants began as the perfect supercell's in r²SCAN, with guessed springs for new bonds. Those that a local mode needs were then calculated, by further moves along it, until at least 95% of it lay along calculated moves. That analysis is by our own code. To compare methods, the screened hybrid HSE06 and the GGAs PBEsol and RPBE were each set to relax the defect in that cell, and to move it there along the highest of those modes, up to three (only the highest of a degenerate set), allowing for a small change in their shape. All keep that one lattice. Each method's own would change its values. There is no dispersion term, spin–orbit coupling, temperature or zero-point expansion of the lattice.", "lab_check": "For modes of heavier atoms, r²SCAN passed a check against 45 measured lines in semiconductors, with none in an oxide. It found no mode for one. Its harmonic values of the rest were 2.0% off on average and 9% at worst, and its changes between defects in one host were 8% off, with the right sign in 269 of the 270 that were over 3%. HSE06 was about 2% off, and PBEsol and RPBE 3 to 4% too low. Over both H and heavier atoms, 45 isotope shifts were 4.6% off. Most of the measured lines were read in abstracts, reviews and tables, and no mode in a gap of the host's bands was among them.", "known_error": "In 95 defects in oxides, nitrides and other crystals with wide gaps, a cell of about twice this size changed local modes by 0.5% on average and 2.6% at most, but for one that relaxed otherwise. A 2×2×2 k-mesh changed those of about 120 defects by 0.2% on average and 3% at most. Harder PAW files at 950 eV changed 115 defects' modes by 0.5% on average and 7% at most. Moving every atom changed three defects' by at most 0.2%. A mode near a band's edge can count as local in one cell and not in another, and one can be missed if it's weakly localised, above all in a gap, or if it lies mostly on a displaced neighbour. Under 1,000 cm⁻¹ HSE06's values, which come from its forces, are now and then rough. ", "definitions": "A local mode here lies outside the perfect crystal's phonon bands (over 1% above their top, or in a gap and 2.5% clear of them), and has at least 30% of its kinetic energy on the light atoms and their neighbours. The defect's other atoms may have modes of their own, which are given apart, and only where they were calculated and lie over 2% above the bands. The point group is that of the atoms within about 3 Å of the defect, to 0.05 Å. Modes that it makes degenerate are given as one, at their mean, since the cell's shape and its k-points can split them, and can lower the point group too. Wavenumbers are harmonic unless they're called anharmonic, and are for each element's commonest isotope. Whether a mode shows in infrared absorption or Raman scattering isn't calculated. A light atom's force constants and own wavenumbers are with every other atom held, along its three principal axes, and aren't lines of a spectrum. Its quartiles are those of the wavenumbers among which its kinetic energy along that axis is shared once all atoms move. Inside the host's bands these are rough, since they rest mostly on the perfect crystal's force constants, and are no sharp lines. A small v is a vacancy.", "notes": ["In the search this charge was not stable in r²SCAN, so it may not occur in equilibrium."], "structure_in_r²SCAN": {"shape": "One Hf lies on a 6-fold site of Y, with 6 O at 1.96 to 2.21 Å. One Si lies between the sites, with 2 O at 1.76 to 1.80 Å and 1 Y at 3.02 Å. A 6-fold site of Y is empty, 3.58 Å from the Hf and 1.08 Å from the Si. Those two atoms are 3.97 Å apart.", "point_group": "C1", "atoms_Å": {"Si#1": "0.000 0.000 0.000", "O#2": "0.835 0.322 -1.520", "O#3": "0.697 -1.538 0.618", "Y#4": "2.160 2.016 -0.630", "Hf#5": "-3.164 -0.616 2.314", "O#6": "-2.038 0.945 1.954"}, "largest_force_left_eV/Å": 0.005}, "electrons_in_r²SCAN": {"net_spin_μB": 0, "least_gap_within_one_spin_at_the_k_point_eV": 1.06, "energies_of_other_net_spins_above_it_unrelaxed_eV": {"2 μB": 0.94}}, "top_of_the_host's_phonon_bands_in_r²SCAN": "619 cm⁻¹, from the force constants of a perfect cell of 160 sites. Those lack the long-range field of the longest longitudinal optical waves, which may lie higher, or in a gap. Without that field a gap among the optical bands can also close, and a mode in it then isn't listed.", "local_modes": [{"r²SCAN_wavenumber_cm⁻¹": 676, "degeneracy": 1, "lies": "9% above the host's phonon bands", "motion": "It mainly stretches O#2–Si#1.", "shares_of_its_kinetic_energy": {"O#2": 0.58, "Si#1": 0.18}, "moves_for_a_longest_of_1": {"Si#1": "-0.19 -0.03 0.37", "O#2": "0.46 -0.05 -0.89", "O#3": "0.04 -0.03 -0.06"}, "changes_of_bonds_with_those_moves": {"Si#1–O#2": 1.39, "Si#1–Y#4": 0.25}, "isotopes_in_r²SCAN": [{"change": "³⁰Si in place of ²⁸Si at Si#1", "wavenumber_cm⁻¹": 672, "shift_cm⁻¹": -3.9}, {"change": "¹⁸O in place of ¹⁶O at O#2", "wavenumber_cm⁻¹": 656, "shift_cm⁻¹": -20.5}], "by_method_cm⁻¹": {"r²SCAN": 676, "HSE06": 676, "PBEsol": 637, "RPBE": 654}, "methods'_range_as_%_of_their_mean": 6.0}], "modes_above_the_bands_on_the_defect's_other_atoms": [{"r²SCAN_wavenumber_cm⁻¹": 743, "atom_with_the_largest_share": "O (71%), 3.0 Å from the nearest light atom, with Hf at 1.96 Å, Y at 2.18 Å, Y at 2.35 Å and O at 2.71 Å"}, {"r²SCAN_wavenumber_cm⁻¹": 644, "atom_with_the_largest_share": "O (50%), 3.6 Å from the nearest light atom, with Y at 2.13 Å, Y at 2.16 Å and Y at 2.22 Å"}], "light_atoms_in_r²SCAN": [{"atom": "Si#1", "neighbours_Å": {"O#2": 1.764, "O#3": 1.798, "Y#4": 3.021}, "principal_axes": [{"axis": "-0.31 -0.33 0.89", "force_constant_eV/Å²": 18.3, "own_wavenumber_cm⁻¹": 421, "quartiles_cm⁻¹": [280, 330, 530]}, {"axis": "-0.61 0.79 0.08", "force_constant_eV/Å²": 14.1, "own_wavenumber_cm⁻¹": 370, "quartiles_cm⁻¹": [220, 280, 430]}, {"axis": "0.73 0.52 0.44", "force_constant_eV/Å²": 5.07, "own_wavenumber_cm⁻¹": 222, "quartiles_cm⁻¹": [160, 220, 260]}]}], "bonds_by_method_Å": {"mean from Si#1 to O#2 and O#3": {"r²SCAN": 1.781, "HSE06": 1.785, "PBEsol": 1.804, "RPBE": 1.801}}, "host_crystal": {"primitive_cell_Å": ["5.3045 5.3045 5.3045", "5.3045 -5.3045 -5.3045", "-5.3045 5.3045 -5.3045"], "supercell_matrices": {"80 sites": [[1, 0, 1], [0, 1, 1], [-1, -1, 0]]}}, "run_times": ["r²SCAN relaxation, force constants and local modes, in VASP, in the small cell (80 atoms): 4,294 s on 16 vCPUs (AMD EPYC).", "HSE06 relaxation and displacements, in VASP, in the small cell (80 atoms): 2,333 s on 32 vCPUs (Intel Xeon).", "PBEsol relaxation and displacements, in VASP, in the small cell (80 atoms): 1,251 s on 16 vCPUs (AMD EPYC).", "RPBE relaxation and displacements, in VASP, in the small cell (80 atoms): 539 s on 16 vCPUs (AMD EPYC).", "r²SCAN single point at another spin, in VASP, in the small cell (80 atoms): 304 s on 16 vCPUs (AMD EPYC)."]}